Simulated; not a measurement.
{"formula": "Y2CrIr3", "space_group": "R-3m", "property": "magnetic ordering temperature, exchange couplings and magnons", "method": {"name": "r²SCAN linear response, with a classical Monte Carlo", "program": "The DFT code and UppASD 6.0.2"}, "notes": ["The spins are turned slightly, with all the electrons free to relax, and the energy is mapped on E = −Σ J e·e over pairs of unit vectors, so a positive J favours parallel spins.", "The Curie–Weiss temperature is much rougher than an ordering temperature, and can have the wrong sign where couplings compete.", "A coupling's neighbours are the number of such pairs that an atom of its first site has, on average.", "The values leave out spin–orbit coupling.", "The remaining notes are on the crystal's structure and ground state.", "r²SCAN can give a metal moments that are too large, or that the real one lacks, and can choose the wrong order."], "caution": "Some of these results are doubtful; see the notes after them.", "structure": {"cell": {"a": 5.49, "c": 12.206}, "sites": [["Y", "6c", 0, 0, 0.3737], ["Cr", "3a", 0, 0, 0], ["Ir", "9d", 0.5, 0, 0.5]], "relaxed_in": "r²SCAN", "starting_structure": "a guess, made by putting other elements into another crystal's structure, and relaxing or resizing it with learned potentials"}, "values": {"neel_temperature_K": 205, "mean_field_temperature_K": 321, "curie_weiss_temperature_K": -289, "model_keeps_the_order": true, "magnon_bandwidth_meV": 91, "mean_spins_with_what_they_induce_μB": {"Cr": 2.19}, "chief_couplings": [{"pair": "Cr–Cr", "distance_Å": 5.16, "neighbours": 6, "spins": "opposed", "J_meV": -15.8}, {"pair": "Cr–Cr", "distance_Å": 5.49, "neighbours": 6, "spins": "parallel", "J_meV": 2.2}, {"pair": "Cr–Cr", "distance_Å": 7.53, "neighbours": 6, "spins": "opposed", "J_meV": 1.9}, {"pair": "Cr–Cr", "distance_Å": 8.73, "neighbours": 6, "spins": "parallel", "J_meV": -1.9}, {"pair": "Cr–Cr", "distance_Å": 9.32, "neighbours": 12, "spins": "opposed", "J_meV": 0.9}, {"pair": "Cr–Cr", "distance_Å": 9.51, "neighbours": 6, "spins": "parallel", "J_meV": -1.4}, {"pair": "Cr–Cr", "distance_Å": 12.21, "neighbours": 2, "spins": "opposed", "J_meV": 1.3}]}, "ground_state": {"method": "r²SCAN", "program": "dft", "energy_above_hull_meV_per_atom": 0, "magnetic_order": "antiferromagnetic"}, "notes_on_the_results": {"notes": ["With all its spins parallel, the crystal lies 25 meV per spin above this order in r²SCAN, which is far less than in the model. So its spins don't follow the model, and none of these values can be relied on.", "In this calculation it is a metal.", "All of one atom's couplings add up to: Cr +82.9 meV. In such a sum each counts as positive where it favours this order. The model fades them out between 12 and 24 Å, and each sum is of the faded ones, though the chief couplings are given whole. In the model, parallel spins lie 79 meV per spin above this order, with the structure held.", "In the model this order is stable against every small turn, so no spiral, canting or other order lies lower.", "Couplings that oppose this order cancel 38% of those that favour it. The Monte Carlo's figure is sensitive to errors in that share.", "The magnons are from linear spin-wave theory without anisotropy, and long waves travel at 53 km/s in the fastest direction. The long waves' speed in the slowest direction couldn't be settled. But the long waves depend too much on distant couplings for that to be given as a value. The higher magnons would be broadened by the electrons' spin flips.", "The response is on a k-mesh of 500 points, with a smearing of 0.1 eV.", "A metal's distant couplings converge slowly. In our test on 142 metals of up to 16 atoms, by the force theorem, a k-mesh 1.5 times as fine, with the couplings faded out by 36 Å, changed the mean-field temperature by a median 1%. It changed those stiffnesses and magnon speeds that we would give as values by a median 3%, and one in ten by over 14%, and it reversed the order's stability against small turns in 9 of the metals."]}, "run_times": {"this_property": ["r²SCAN single point (12 atoms, 108 k-points, spin-polarised, light settings): 16 s on 4 vCPUs (AMD EPYC).", "r²SCAN single point with exchange couplings (12 atoms, 500 k-points, spin-polarised): 8.3 min on 8 vCPUs (Intel Xeon).", "UppASD, classical Heisenberg Monte Carlo temperature scan with the model's ground state and spin waves (2 spins and 560 couplings per cell, supercells of some thousands of spins): 5.3 min on 2 vCPUs (Intel Xeon).", "Together these used 78 vCPU-minutes."]}}